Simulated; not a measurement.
{"reaction": "CuCp + SiH2Cl2 → Cu(SiH2Cl)CpCl", "what": "Oxidative addition in the gas: the metal inserts into the Si–Cl bond of SiH2Cl2.", "abbreviations": {"Cp": "cyclopentadienyl, C5H5"}, "about": "One reaction of two uncharged molecules in the gas. The first is a precursor for atomic layer or chemical vapour deposition, a fragment of one or the product of its earlier exchanges, and the other a co-reactant, etchant, by-product or radical that it may meet. Such reactions run where doses overlap, and are only analogues of those on a surface. The reaction was listed by rule, so the same pair may react faster in another way, and its molecules may never have been made. Each is taken as a monomer, though some, such as BH3 and many of Al's, dimerise. Formulas show which atoms are joined, and no multiple bonds.", "method": {"program": "PySCF 2.15.1, in Gaussian basis sets with density fitting. Elements beyond Kr have scalar-relativistic core potentials, and lighter ones no relativity.", "search": "The learned potential OrbMol-v2 searched each molecule's shapes, conformers and spins. It sought the path from random guesses with the bonds half made, and by drawing the free molecules together, and followed each saddle down on both sides. Isomers of one complex are taken to interconvert freely.", "structures": "The lowest few forms of each molecule and the lowest path's saddles were relaxed in ωB97X-D3(BJ), in def2-TZVP with def2-SVP on C and H. So were that path's intermediates, and the reactants' complex and the deepest one where the potential binds them by over 34 kJ/mol, in one whole spin. That functional also gave the harmonic vibrations (by finite differences), the dipoles, the Mayer bond orders and the Hirshfeld charges, whose free atoms are spherical, spin-restricted Hartree–Fock ones.", "energies": "Single points on those structures in def2-TZVPD, with no counterpoise correction. ωB97M-V is the main method, and each molecule has the spin that is lowest in it. Open shells are unrestricted, and so is a singlet saddle, pair's complex or molecule with a partly filled d shell, where ωB97X-D3(BJ) finds that lower. Those states were tested for stability only in that functional, from which the others start. The d⁰ molecules of Cr, Ru and Os were tested too, unless a doubt says otherwise, but are taken as open shells only where all four functionals prefer that by 8 kJ/mol or more, since exact exchange favours it. Other singlet molecules are restricted and untested. r²SCAN has no exact exchange, and usually puts barriers too low. Spin–orbit coupling is left out, but for the levels of free O, OH and halogen atoms, which are from separate first-order PBE0 runs in our DFT code.", "CCSD(T)": "On restricted Hartree–Fock orbitals with a frozen core, in def2-TZVPP, plus MP2's change on going to def2-QZVPP. It isn't extrapolated to a complete basis. Transition metals' outer s and p shells, and the d shells of Ga to Br and In to I, are correlated in these valence bases with no counterpoise correction, which overbinds their saddles and complexes (by up to 26 kJ/mol, or 39%, in a few tests in MP2).", "thermal_terms": "Ideal gases at 1 bar, of rigid rotors with unscaled harmonic vibrations, each in one conformer. The entropy of modes under about 100 cm⁻¹ is damped by Grimme's formula. All the methods share these terms.", "rates": "Transition-state theory from the free reactants over each saddle, with Eckart's tunnelling. That is in series with their meeting, as hard spheres 5 Å across, and with the products' parting, by detailed balance with such a meeting (or for a single product, with its falling apart at kT/h). They're forward rates, in the limit of high pressure, with any complex in a steady state. An error of 10 kJ/mol changes one eightfold at 300 °C. The shared entropies' error can be tenfold too, and isn't in the spread."}, "known_errors": ["Against measurements on small molecules, ωB97M-V missed three of our five marks. Its reaction enthalpies are off by 7 kJ/mol on average (8%) in 27 cases with no transition metal, which passed, and by 20 (24%) in 14 with one, which missed. Its 16 rates of abstraction are off threefold on average, which passed. Its 12 other rates are off twentyfold, and their changes between like cases by 106%, which missed. The worst are its only two of transition metals: Ti(NMe2)4 with NH3 is ten million times too slow, for no known reason, and Fe(CO)4 with H2, which changes spin, 20,000 times too fast. Its 20 activation energies are off by 7 kJ/mol (42%), which missed. In that order CCSD(T), which lacks that Ti case, is off by 6%, 16%, elevenfold, eightfold and 21%. Four more cases have no calculated rate. Nearly all the rates are of silanes and germanes, and none is of Mo, W, Ru, Rh or Ir, nor of an exchange between centres, a silylation, an addition to an oxo or a transfer of O.", "In 47 random cases with a rate, most of them small, a separate search from other random starts gave one over ten times higher in 1 (2%), by 300,000 times, and over ten times lower in 2.", "DFT refines only the potential's lowest saddle for a stage, unless that fails. "], "molecules": {"CuCp": {"spin": "singlet", "charges_e": ["Cu +0.42"], "dipole_D": 2.8, "symmetry_number": 5}, "SiH2Cl2": {"spin": "singlet", "reacting_bonds": ["Si–Cl 2.04 Å, order 1.18"], "charges_e": ["Si +0.35"], "dipole_D": 1.23, "symmetry_number": 2}, "Cu(SiH2Cl)CpCl": {"spin": "singlet", "reacting_bonds": ["Cu–Si 2.29 Å, order 0.57", "Cu–Cl 2.13 Å, order 0.76"], "charges_e": ["Cu +0.43"], "dipole_D": 1.19, "symmetry_number": 1}}, "the_parted_bond_in_the_product": "Si–Cl 2.46 Å, order 0.42", "reaction_enthalpy_at_298_K_kJ_mol": {"ωB97M-V": -29.9, "PW6B95-D3(BJ)": -47.6, "PBE0-D3(BJ)": -56.6, "r²SCAN-D4": -103.0, "CCSD(T)": -62.7, "range": "73.1 kJ/mol, 122% of their mean size", "signs": "agree"}, "of_which_zero_point_kJ_mol": 5.1, "reaction_entropy_at_298_K_J_mol_K": -153.8, "ωB97M-V_reaction_free_energy_at_1_bar_kJ_mol": {"100 °C": 28.5, "200 °C": 45.3, "300 °C": 62.0, "400 °C": 78.7}, "paths": [{"whole_spin": "singlet", "tries": 264, "path": "The lowest found. A lower one may exist.", "stages": [{"saddle_between": "the reactants' complex and the product, by descents in DFT", "imaginary_mode_cm-1": "80i", "enthalpy_over_the_free_reactants_at_298_K_kJ_mol": {"ωB97M-V": -29.2, "PW6B95-D3(BJ)": -46.0, "PBE0-D3(BJ)": -54.3, "r²SCAN-D4": -96.6, "CCSD(T)": -58.5, "range": "67.4 kJ/mol, 118% of their mean size", "signs": "agree"}, "of_which_zero_point_kJ_mol": 4.2, "entropy_at_298_K_J_mol_K": -161.2, "parting": ["Si–Cl 2.30 Å, order 0.61"], "forming": ["Cu–Si 2.37 Å, order 0.47", "Cu–Cl 2.14 Å, order 0.68"], "charge_on_the_first_reactants_atoms_e": 0.14, "structure_Å": "Cu 0.00 0.00 0.00; C -1.67 0.13 1.51; H -2.45 -0.62 1.66; C -0.38 0.12 2.08; H 0.03 -0.62 2.76; C 0.32 1.31 1.61; H 1.32 1.62 1.92; C -0.58 2.04 0.78; H -0.37 2.98 0.28; C -1.79 1.30 0.69; H -2.67 1.58 0.10; Cl 2.82 -1.06 1.39; Si 2.13 -0.85 -0.56; H 2.51 -2.17 -1.10; H 2.84 0.31 -1.14; Cl 0.31 -0.82 -1.96"}], "lowest_complexes_found": [{"what": "the reactants' complex", "enthalpy_over_the_free_reactants_at_298_K_kJ_mol": {"ωB97M-V": -86.5, "PW6B95-D3(BJ)": -91.4, "PBE0-D3(BJ)": -103.5, "r²SCAN-D4": -137.1, "range": "50.6 kJ/mol, 48% of their mean size", "signs": "agree"}, "entropy_at_298_K_J_mol_K": -144.3, "parting": ["Si–Cl 2.03 Å, order 1.19"], "forming": ["Cu–Si 2.30 Å, order 0.58", "Cu–Cl 3.36 Å, order 0.02"], "other_bonds_between_the_two": ["Cu–H 1.54 Å, order 0.47"], "charge_on_the_first_reactants_atoms_e": 0.08}]}], "rates": {"°C": [100, 200, 300, 400], "log10_rate_constant_cm3_per_molecule_and_s": {"ωB97M-V": [-11.0, -11.8, -12.2, -12.6], "PW6B95-D3(BJ)": [-9.6, -10.0, -10.7, -11.2], "PBE0-D3(BJ)": [-9.5, -9.6, -10.0, -10.6], "r²SCAN-D4": [-9.5, -9.5, -9.4, -9.4], "CCSD(T)": [-9.5, -9.5, -9.8, -10.3], "range": [1.5, 2.3, 2.8, 3.2]}, "ωB97M-V_log10_chance_per_collision": [-1.5, -2.3, -2.8, -3.2], "ωB97M-V_limited_at_300_°C_by": "a saddle", "ωB97M-V_tunnelling_factor_at_the_highest_saddle": [1.0, 1.0, 1.0, 1.0]}, "doubts": ["A single product has to lose its energy in collisions, so at a reactor's low pressure the rate can be far lower, or the product may fall apart in another way.", "Some of these results are doubtful; see the notes after them."], "notes_on_the_results": {"doubts": ["In ωB97X-D3(BJ) Cu(SiH2Cl)CpCl has a singlet form at least 37 kJ/mol lower, in which a new Cl–Si bond has formed, so it may not last.", "Its highest saddle lies below the free reactants in electronic energy, where transition-state theory overstates the rate. No barrier was sought on the way into the complex before it.", "In the product the parted bond is only 0.42 Å longer than it was, so some of it remains, as a bridge or as in a σ complex."]}, "run_times": ["search over shapes, conformers and spins, with the learned potential OrbMol-v2, 3 runs (5 to 16 atoms): 13 to 94 s each on 4 vCPUs (AMD EPYC, Intel Xeon).", "ωB97X-D3(BJ) relaxations and vibrations, and single points in four functionals, in PySCF, 2 runs (11 to 16 atoms): 240 to 2,739 s each on 8 vCPUs (AMD EPYC).", "ωB97X-D3(BJ) relaxations and vibrations, and single points in four functionals, in PySCF (5 atoms): 66 s on 4 vCPUs (AMD EPYC).", "search for a reaction's path, with the learned potential OrbMol-v2, 2 runs (16 atoms): 472 to 1,028 s each on 16 vCPUs (AMD EPYC).", "ωB97X-D3(BJ) saddle search and vibrations, and single points in four functionals, in PySCF (16 atoms): 2,335 s on 8 vCPUs (AMD EPYC).", "ωB97X-D3(BJ) relaxation of a complex, its vibrations, and single points in four functionals, in PySCF (16 atoms): 1,492 s on 8 vCPUs (AMD EPYC).", "CCSD(T) in a triple-zeta basis, and MP2 in that and a quadruple-zeta one, in PySCF, 2 runs (16 atoms): 6,419 to 7,621 s each on 32 vCPUs (AMD EPYC).", "CCSD(T) in a triple-zeta basis, and MP2 in that and a quadruple-zeta one, in PySCF (11 atoms): 1,173 s on 16 vCPUs (AMD EPYC).", "CCSD(T) in a triple-zeta basis, and MP2 in that and a quadruple-zeta one, in PySCF (5 atoms): 63 s on 4 vCPUs (AMD EPYC)."]}